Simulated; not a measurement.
{"title": "H dissolved in W₂C, between its sites and at its vacancies", "series": ["H in conducting carbides, at vacancies", "H in conducting carbides, between the sites", "Light impurities in W₂C, at C vacancies", "Light impurities in W₂C, at W vacancies", "Light impurities in W₂C, between the sites"], "method": "Plane-wave PAW DFT in VASP 6.6.1, in a neutral periodic cell of the ideal crystal, of fixed size, with no spin–orbit coupling. The supercells have no spin, though PBEsol tested the guest's main structures for a moment. The learned potentials PET-OMat-S 1.0 and PET-MAD-S 1.6 proposed structures and shaped the optimiser's steps, and give none of the values. r²SCAN relaxed them with quicker settings: a coarse 2×2×2 k-mesh, a smearing of 0.2 eV, a cutoff of 400 eV, and softer PAW datasets, some with fewer semicore shells. Those also gave the guest's force constants, by central differences with the host held still. Its final energies are single points at 500 eV, with the recommended or harder datasets, on a 5×5×5 mesh in the coarse mesh's density (Harris's energy), extrapolated from a smearing of 0.1 eV to none. For those each structure was given any symmetry that it had within 0.1 Å, and stretched to those datasets' lattice, which was relaxed at 800 eV. r²SCAN+rVV10, PBEsol and RPBE gave single points at those structures on the coarse mesh, stretched to each one's own lattice (for r²SCAN+rVV10 only to first order, by the pressure), and take r²SCAN's correction for the mesh and its force constants. Each relaxed its own gases and elements.", "search": "Each potential relaxed the guest from starts all over the crystal and within 2.8 Å of each vacancy, and shook the lowest forms. Forms with a neighbour of another element in the vacancy, and the guest at that neighbour's site, were also sought. r²SCAN screened the unlike low ones by single points, and relaxed the likeliest. A lower form can be missed, and the guest meets no other defect or guest. Twenty random cases were searched again, harder and from another seed but with the same potentials. They gave no lower interstitial, and one trap that was 0.04 eV lower. ", "definitions": "A solution energy is that of putting one guest atom in the crystal, in the lowest form found, and is positive where that costs energy. It's static unless it has the zero-point energies, of the guest and the gas alone. At a vacancy the guest may take the empty site or lie beside it, and the removed atom joins its own pure element (diamond; body-centred cubic W), so those energies are lower in a crystal that is poor in that element, and the sites are not for one equilibrium. A binding energy is that gained when an interstitial guest meets a vacancy that is already there. A solubility is the guests per host atom in equilibrium with 1 bar of each named gas, for an ideal gas and guests that don't meet. Above about −2 it only says how far the guest's activity must fall for the solution to be dilute, and any compound that the guest forms with the host would cap it. Values at a temperature count the guest's own harmonic vibrations and its equivalent places, but not the host's vibrations, expansion, melting or changes of phase, which can be worth a decade or two. A relaxation volume is the defect's swelling of the crystal at a fixed shape: the rise in the cell's pressure times its volume, over the bulk modulus for an even scaling of the perfect crystal. A free crystal's can differ much where the crystal is anisotropic or its atoms shift under pressure, and a small one even in sign. The strain energy is roughly what the even swelling would release, and hasn't been taken off.", "known_errors": "We found no sound measurement for this sort of guest and host, so these values are unchecked. In tests, a still finer mesh moved solution and binding energies by up to 0.07 eV (6%) in eight cases, harder datasets at 600 eV by up to 0.04 eV (1%) in six, and a self-consistent density moved five solution energies by up to 0.03 eV (1%). Seventeen metals' vacancies were within 3% of a second program's. The fine mesh's own correction can be 0.6 eV (20 to 60%), so the other methods, which borrow it, aren't wholly independent. The cell's size wasn't tested. Relaxation volumes come from the coarse mesh, and were up to 12% off for five interstitials, and probably about 20% for copper's vacancy, though one doubtful test gave 50%.", "host": {"name": "W₂C", "structure": "ε-Fe₂N type, a hexagonal metal with half its octahedral holes filled", "space_group": "P-31m (162)", "r²SCAN lattice constants, Å": [5.234, 5.234, 4.748], "r²SCAN bulk modulus, under a uniform stretch with no relaxation, GPa": 356, "supercell": "108 sites, about 11 Å or more from their images", "formation energy, eV per atom": {"r²SCAN": -0.01, "r²SCAN+rVV10": -0.01, "PBEsol": -0.07, "RPBE": -0.04}, "r²SCAN mean Bader charges, e": {"W": 0.85, "C": -1.71}}, "forms": {"as an interstitial": {"solution energy, eV": {"from H₂ gas": {"static": {"r²SCAN": 0.61, "r²SCAN+rVV10": 0.56, "PBEsol": 0.35, "RPBE": 0.74}, "with zero-point energies": {"r²SCAN": 0.58, "r²SCAN+rVV10": 0.53, "PBEsol": 0.32, "RPBE": 0.71}}}, "agreement": "r²SCAN, r²SCAN+rVV10, PBEsol and RPBE put the static solution energy from H₂ gas from 0.35 to 0.74 eV, a spread of 64% of r²SCAN's value.", "log₁₀ of the solubility in this form": {"under H₂": {"100 °C": {"r²SCAN": -11.2, "r²SCAN+rVV10": -10.5, "PBEsol": -7.7, "RPBE": -12.9}, "400 °C": {"r²SCAN": -7.6, "r²SCAN+rVV10": -7.2, "PBEsol": -5.7, "RPBE": -8.6}, "800 °C": {"r²SCAN": -5.9, "r²SCAN+rVV10": -5.7, "PBEsol": -4.7, "RPBE": -6.5}}}, "r²SCAN's lowest form": {"form": "The guest lies 2.11 Å from the nearest site, which is one of W.", "guest's nearest atoms' distances, Å": {"W": [2.12, 2.12, 2.12, 2.12, 2.12, 2.12], "C": [2.42, 2.42]}, "guest's Bader charge, e": -0.43, "guest's Bader volume, Å³": 3.6, "quanta of the guest's vibrations, meV": [40, 40, 131], "relaxation volume, Å³": 1.0, "strain energy of the fixed cell, eV": 0.0, "atoms around the guest (x y z from it, Å)": "W 0.87 -1.51 1.21; W -1.74 0.00 1.21; W -0.87 -1.51 -1.21; W 0.87 1.51 1.21; W 1.74 0.00 -1.21; W -0.87 1.51 -1.21; C 0.00 0.00 -2.42; C 0.00 0.00 2.42; C 2.61 1.51 0.00; C 0.00 3.02 0.00; C 0.00 -3.02 0.00; C -2.61 -1.51 0.00; C 2.61 -1.51 0.00; C -2.61 1.51 0.00"}, "other low forms": [{"static energy over that form, eV": {"r²SCAN": 0.07, "r²SCAN+rVV10": 0.07, "PBEsol": 0.07, "RPBE": 0.06}, "in r²SCAN": {"form": "The guest lies 2.1 Å from the nearest site, which is one of W.", "guest's nearest atoms' distances, Å": {"W": [2.12, 2.12, 2.12, 2.12, 2.12, 2.12], "C": [2.42, 2.42]}, "guest's Bader charge, e": -0.44, "guest's Bader volume, Å³": 3.6, "quanta of the guest's vibrations, meV": [33, 33, 129], "relaxation volume, Å³": 1.1, "strain energy of the fixed cell, eV": 0.0, "atoms around the guest (x y z from it, Å)": "W 0.89 1.51 -1.20; W -0.86 -1.53 1.20; W -0.89 1.51 1.20; W 1.75 0.02 1.20; W 0.86 -1.53 -1.20; W -1.75 0.02 -1.20; C 0.00 0.00 -2.42; C 0.00 0.00 2.42; C 2.62 1.51 0.00; C 0.00 -3.02 0.00; C -2.62 1.51 0.00"}}, {"static energy over that form, eV": {"r²SCAN": 0.25, "r²SCAN+rVV10": 0.26, "PBEsol": 0.3, "RPBE": 0.26}, "in r²SCAN": {"form": "The guest is on a site of C, 0.42 Å from its centre. An atom of C (2.7 Å from the guest) lies off the sites, or shares one.", "guest's nearest atoms' distances, Å": {"W": [1.9, 1.9, 1.9, 2.38, 2.38, 2.38]}, "guest's Bader charge, e": -0.5, "guest's Bader volume, Å³": 3.6, "quanta of the guest's vibrations, meV": [91, 147, 147], "relaxation volume, Å³": 1.4, "strain energy of the fixed cell, eV": 0.0, "atoms around the guest (x y z from it, Å)": "W -0.86 1.50 -0.78; W 1.73 0.00 -0.78; W -0.87 -1.49 -0.78; W 0.88 1.55 1.57; W 0.90 -1.54 1.57; W -1.78 -0.01 1.57; C 0.00 0.00 2.67; C 2.64 -1.52 0.40; C -0.01 3.04 0.40; C -2.63 -1.53 0.40"}}]}, "at the C vacancy": {"site": "C has 2 kinds of site, and its lowest vacancy found is on the Wyckoff site 2d with or without the guest.", "lone vacancy's formation energy, eV": {"r²SCAN": 0.09, "r²SCAN+rVV10": 0.1, "PBEsol": 0.18, "RPBE": 0.08}, "solution energy, with the making of the vacancy, eV": {"from H₂ gas": {"static": {"r²SCAN": 0.2, "r²SCAN+rVV10": 0.16, "PBEsol": 0.04, "RPBE": 0.33}, "with zero-point energies": {"r²SCAN": 0.21, "r²SCAN+rVV10": 0.17, "PBEsol": 0.06, "RPBE": 0.35}}}, "binding energy, eV": {"static": {"r²SCAN": 0.5, "r²SCAN+rVV10": 0.5, "PBEsol": 0.48, "RPBE": 0.48}, "with zero-point energies": {"r²SCAN": 0.46, "r²SCAN+rVV10": 0.45, "PBEsol": 0.44, "RPBE": 0.44}}, "agreement": "r²SCAN, r²SCAN+rVV10, PBEsol and RPBE put the static binding energy from 0.48 to 0.50 eV, a spread of 4% of r²SCAN's value.", "log₁₀ of the vacancies per host atom that would trap half of the guests": {"100 °C": {"r²SCAN": -6.8, "r²SCAN+rVV10": -6.7, "PBEsol": -6.6, "RPBE": -6.5}, "400 °C": {"r²SCAN": -3.8, "r²SCAN+rVV10": -3.7, "PBEsol": -3.6, "RPBE": -3.6}, "800 °C": {"r²SCAN": -2.3, "r²SCAN+rVV10": -2.3, "PBEsol": -2.2, "RPBE": -2.2}}, "in r²SCAN": {"form": "The guest is on a site of C, 0.0 Å from its centre.", "guest's nearest atoms' distances, Å": {"W": [2.07, 2.07, 2.07, 2.07, 2.07, 2.07]}, "guest's Bader charge, e": -0.49, "guest's Bader volume, Å³": 3.4, "quanta of the guest's vibrations, meV": [81, 107, 107], "relaxation volume, Å³": -3.7, "strain energy of the fixed cell, eV": 0.01, "atoms around the guest (x y z from it, Å)": "W 0.84 1.46 1.19; W 1.69 0.00 -1.19; W -0.84 1.46 -1.19; W -1.69 0.00 1.19; W 0.84 -1.46 1.19; W -0.84 -1.46 -1.19; C -2.60 1.50 0.00; C 2.60 1.50 0.00; C 0.00 -3.00 0.00"}}, "at the W vacancy": {"lone vacancy's formation energy, eV": {"r²SCAN": 1.37, "r²SCAN+rVV10": 1.54, "PBEsol": 1.87, "RPBE": 1.39}, "solution energy, with the making of the vacancy, eV": {"from H₂ gas": {"static": {"r²SCAN": 1.27, "r²SCAN+rVV10": 1.4, "PBEsol": 1.63, "RPBE": 1.47}, "with zero-point energies": {"r²SCAN": 1.33, "r²SCAN+rVV10": 1.46, "PBEsol": 1.69, "RPBE": 1.53}}}, "binding energy, eV": {"static": {"r²SCAN": 0.71, "r²SCAN+rVV10": 0.7, "PBEsol": 0.59, "RPBE": 0.66}, "with zero-point energies": {"r²SCAN": 0.62, "r²SCAN+rVV10": 0.62, "PBEsol": 0.5, "RPBE": 0.57}}, "agreement": "r²SCAN, r²SCAN+rVV10, PBEsol and RPBE put the static binding energy from 0.59 to 0.71 eV, a spread of 17% of r²SCAN's value.", "log₁₀ of the vacancies per host atom that would trap half of the guests": {"100 °C": {"r²SCAN": -9.0, "r²SCAN+rVV10": -8.9, "PBEsol": -7.4, "RPBE": -8.3}, "400 °C": {"r²SCAN": -4.9, "r²SCAN+rVV10": -4.9, "PBEsol": -4.0, "RPBE": -4.5}, "800 °C": {"r²SCAN": -3.0, "r²SCAN+rVV10": -2.9, "PBEsol": -2.4, "RPBE": -2.7}}, "in r²SCAN": {"form": "The guest lies 1.49 Å from the nearest site, which is one of W. Site with no atom of its own within 0.7 Å: W (1.5 Å from the guest).", "guest's nearest atoms' distances, Å": {"W": [1.79, 2.13, 2.13], "C": [2.18]}, "guest's Bader charge, e": -0.37, "guest's Bader volume, Å³": 5.0, "quanta of the guest's vibrations, meV": [77, 99, 206], "relaxation volume, Å³": -2.9, "strain energy of the fixed cell, eV": 0.01, "atoms around the guest (x y z from it, Å)": "W 0.74 1.28 1.01; W 0.59 -1.85 0.89; W -1.89 -0.41 0.89; C -1.08 -1.86 -0.35; C 1.53 -0.36 2.11; C -1.08 1.15 2.11; C 1.50 -0.38 -2.56; C -1.08 1.10 -2.56; W 2.43 1.10 -1.44; W -0.27 2.65 -1.44; C 1.54 2.66 -0.34; W -0.21 -0.36 3.31; W 3.25 -0.34 0.89; W -1.92 2.65 0.89; W -2.84 1.17 -1.46; W 2.44 -1.87 -1.46"}}}, "run_times": ["a perfect crystal, relaxed in r²SCAN in VASP, 4 runs (1 to 9 atoms): 68 to 2,898 s each on 32 vCPUs (AMD EPYC).", "a perfect crystal, relaxed in PBEsol in VASP, 3 runs (1 to 9 atoms): 49 to 1,292 s each on 32 vCPUs (AMD EPYC, Intel Xeon).", "a perfect crystal, relaxed in RPBE in VASP, 3 runs (1 to 9 atoms): 35 to 845 s each on 32 vCPUs (AMD EPYC, Intel Xeon).", "a perfect crystal, relaxed in r²SCAN+rVV10 in VASP, 3 runs (1 to 9 atoms): 68 to 3,375 s each on 32 vCPUs (AMD EPYC, Intel Xeon).", "a reference gas, relaxed in r²SCAN in VASP, with its vibrations (2 atoms): 197 s on 16 vCPUs (AMD EPYC).", "a reference gas, relaxed in PBEsol in VASP, with its vibrations (2 atoms): 195 s on 16 vCPUs (AMD EPYC).", "a reference gas, relaxed in RPBE in VASP, with its vibrations (2 atoms): 90 s on 16 vCPUs (AMD EPYC).", "a reference gas, relaxed in r²SCAN+rVV10 in VASP, with its vibrations (2 atoms): 550 s on 16 vCPUs (AMD EPYC).", "single points in r²SCAN and r²SCAN+rVV10 in VASP, with Bader charges by critic2, and r²SCAN's levels on the fine mesh, 10 runs (107 to 109 atoms): 1,955 to 9,381 s each on 32 vCPUs (AMD EPYC, Intel Xeon).", "a PBEsol single point in VASP, on the coarse mesh, 10 runs (107 to 109 atoms): 502 to 1,053 s each on 16 vCPUs (AMD EPYC, Intel Xeon).", "a RPBE single point in VASP, on the coarse mesh, 10 runs (107 to 109 atoms): 682 to 1,659 s each on 16 vCPUs (AMD EPYC, Intel Xeon).", "a search for forms and paths with the learned potential PET-OMat-S 1.0, which only proposes structures (109 atoms): 1,023 s on 8 vCPUs (AMD EPYC).", "a search for forms and paths with the learned potential PET-MAD-S 1.6, which only proposes structures (109 atoms): 1,656 s on 8 vCPUs (AMD EPYC).", "the choice of the next runs, with any further paths from the learned potential PET-OMat-S 1.0, 5 runs: 2 to 52 s each on 4 vCPUs (AMD EPYC, Intel Xeon).", "a r²SCAN single point in VASP, to screen a proposed structure, 46 runs (107 to 109 atoms): 497 to 1,112 s each on 16 vCPUs (AMD EPYC, Intel Xeon).", "a r²SCAN relaxation in VASP, with the guest's force constants, 12 runs (108 to 109 atoms): 1,447 to 3,492 s each on 32 vCPUs (AMD EPYC, Intel Xeon).", "a r²SCAN search for a saddle in VASP, with the guest's force constants and a descent to its ends, 4 runs (109 atoms): 2,134 to 5,061 s each on 32 vCPUs (AMD EPYC, Intel Xeon).", "PBEsol single points in VASP, with and without spin, 4 runs (108 to 109 atoms): 1,417 to 1,794 s each on 16 vCPUs (AMD EPYC, Intel Xeon).", "a search for single sites' forms with the learned potential PET-MAD-S 1.6, which only proposes structures, 2 runs (107 atoms): 617 to 965 s each on 4 vCPUs (AMD EPYC).", "a search for single sites' forms with the learned potential PET-OMat-S 1.0, which only proposes structures, 2 runs (107 atoms): 486 to 820 s each on 4 vCPUs (AMD EPYC).", "a r²SCAN relaxation in VASP, 3 runs (107 atoms): 1,054 to 1,971 s each on 32 vCPUs (AMD EPYC).", "a search for the guest's forms at a vacancy with the learned potential PET-OMat-S 1.0, which only proposes structures, 4 runs (108 atoms): 199 to 329 s each on 8 vCPUs (AMD EPYC).", "a search for the guest's forms at a vacancy with the learned potential PET-MAD-S 1.6, which only proposes structures, 2 runs (108 atoms): 171 to 436 s each on 8 vCPUs (AMD EPYC, Intel Xeon)."]}